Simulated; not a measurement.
{"material": "Ni2TaAl", "structure_type": "Heusler", "space_group": "Fm-3m (225)", "method": "Plane-wave PAW DFT, on a perfect, fully ordered crystal. r²SCAN, PBEsol and RPBE each relaxed it at 0 K within its space group, and searched its primitive cell for a lower electronic or magnetic state. Each keeps its own lattice. The main method is r²SCAN, whose lattice and moments any further method takes, with no such search. Spin–orbit coupling is left out unless it's named. The values are thermal means at 295 K over the interpolated bands' Fermi surface, of both spins. ρλ is the resistivity times the mean free path if every state has the same path, and at equal specularity and reflection a lower one usually means that walls and grain boundaries cost less. Its mean is that of the mean conductivity. The ballistic conductance is per area of the named plane. Sheets are counted in the double-zone scheme where the space group sticks bands together. A separate HSE06 run did search for a lower state, and the doubts give its result. These values have no lab check of their own.", "conventional_cell_by_method": {"r²SCAN": {"a_A": 5.9359}, "PBEsol": {"a_A": 5.9203}, "RPBE": {"a_A": 6.0291}}, "primitive_cell_in_r²SCAN": {"vectors_A": [[0.0, 2.968, 2.968], [2.968, 0.0, 2.968], [2.968, 2.968, 0.0]], "fractional_sites": [["Ta", 0.5, 0.5, 0.5], ["Al", 0.0, 0.0, 0.0], ["Ni", 0.25, 0.25, 0.25], ["Ni", 0.75, 0.75, 0.75]]}, "doubts": ["Some of these results are doubtful; see the notes after them."], "by_method": {"r²SCAN": {"rho_lambda_1e-16_ohm_m2": 12.0, "ballistic_conductance_1e15_S_m2": {"(001)": 0.586, "(110)": 0.621, "(111)": 0.653, "mean over all planes": 0.624}, "area_of_both_spins_per_A2": 25.5, "mean_speed_1e5_m_s": 4.32, "states_per_eV_and_atom": 0.502}, "PBEsol": {"rho_lambda_1e-16_ohm_m2": 12.0, "ballistic_conductance_1e15_S_m2": {"(001)": 0.588, "(110)": 0.623, "(111)": 0.653, "mean over all planes": 0.625}, "area_of_both_spins_per_A2": 25.5, "mean_speed_1e5_m_s": 4.1, "states_per_eV_and_atom": 0.528}, "RPBE": {"rho_lambda_1e-16_ohm_m2": 12.3, "ballistic_conductance_1e15_S_m2": {"(001)": 0.572, "(110)": 0.606, "(111)": 0.636, "mean over all planes": 0.609}, "area_of_both_spins_per_A2": 24.8, "mean_speed_1e5_m_s": 3.99, "states_per_eV_and_atom": 0.559}, "r²SCAN with spin–orbit coupling": {"rho_lambda_1e-16_ohm_m2": 12.0, "ballistic_conductance_1e15_S_m2": {"(001)": 0.587, "(110)": 0.622, "(111)": 0.654, "mean over all planes": 0.626}, "area_of_both_spins_per_A2": 25.5, "mean_speed_1e5_m_s": 4.27, "states_per_eV_and_atom": 0.512}, "LAK": {"rho_lambda_1e-16_ohm_m2": 12.1, "ballistic_conductance_1e15_S_m2": {"(001)": 0.581, "(110)": 0.614, "(111)": 0.646, "mean over all planes": 0.619}, "area_of_both_spins_per_A2": 25.2, "mean_speed_1e5_m_s": 4.32, "states_per_eV_and_atom": 0.496}, "TASK": {"rho_lambda_1e-16_ohm_m2": 11.9, "ballistic_conductance_1e15_S_m2": {"(001)": 0.588, "(110)": 0.625, "(111)": 0.659, "mean over all planes": 0.629}, "area_of_both_spins_per_A2": 25.6, "mean_speed_1e5_m_s": 4.57, "states_per_eV_and_atom": 0.479}, "HSE06": {"rho_lambda_1e-16_ohm_m2": 13.2, "ballistic_conductance_1e15_S_m2": {"(001)": 0.53, "(110)": 0.565, "(111)": 0.593, "mean over all planes": 0.568}, "area_of_both_spins_per_A2": 23.2, "mean_speed_1e5_m_s": 5.75, "states_per_eV_and_atom": 0.337}}, "mean_rho_lambda": {"range_across_methods_as_percent_of_their_mean": 11.0, "over_copper's_in_the_same_functional": {"r²SCAN": 1.83, "PBEsol": 1.84, "RPBE": 1.78, "r²SCAN with spin–orbit coupling": 1.82, "LAK": 1.84, "TASK": 1.81, "HSE06": 2.01}}, "sheets_in_r²SCAN_at_0_K_with_at_least_1_percent_of_the_area": [{"copies": 3, "form": "closed, around electrons", "percent_of_the_area": 41.0, "mean_speed_1e5_m_s": 5.08}, {"copies": 12, "form": "closed, around holes", "percent_of_the_area": 59.0, "mean_speed_1e5_m_s": 3.8}], "percent_of_the_projected_states_within_0.1_eV_of_the_Fermi_level_in_r²SCAN": {"Ta s": 1, "Ta d": 33, "Al s": 1, "Al p": 11, "Ni s": 2, "Ni p": 2, "Ni d": 51}, "notes_on_the_results": {"doubts": ["Its lattice has imaginary harmonic phonons at 295 K in r²SCAN, PBEsol and r²SCAN with spin–orbit coupling, of up to 3.6i meV. Whether the real crystal keeps this structure wasn't calculated.", "In HSE06 the program warned of a possible lower state, with a gap or unpaired spins, though true metals can get that warning too. A search of the primitive cell found none."]}, "run_times": ["r²SCAN relaxation of the crystal, with a search for lower electronic states, in the DFT code (4 atoms): 45 s on 32 vCPUs (AMD EPYC).", "PBEsol relaxation of the crystal, with a search for lower electronic states, in the DFT code (4 atoms): 27 s on 32 vCPUs (AMD EPYC).", "RPBE relaxation of the crystal, with a search for lower electronic states, in the DFT code (4 atoms): 29 s on 32 vCPUs (AMD EPYC).", "r²SCAN Fermi surface, in the DFT code (4 atoms): 24 s on 16 vCPUs (AMD EPYC).", "PBEsol Fermi surface, in the DFT code (4 atoms): 9 s on 16 vCPUs (AMD EPYC).", "RPBE Fermi surface, in the DFT code (4 atoms): 10 s on 16 vCPUs (AMD EPYC).", "r²SCAN with spin–orbit coupling Fermi surface, in the DFT code (4 atoms): 21 s on 16 vCPUs (AMD EPYC).", "LAK Fermi surface, in the DFT code (4 atoms): 11 s on 16 vCPUs (AMD EPYC).", "TASK Fermi surface, in the DFT code (4 atoms): 14 s on 16 vCPUs (AMD EPYC).", "HSE06 Fermi surface, in the DFT code (4 atoms): 26 s on 16 vCPUs (AMD EPYC).", "HSE06 Fermi surface after a search for lower electronic states, in the DFT code (4 atoms): 318 s on 16 vCPUs (AMD EPYC)."]}